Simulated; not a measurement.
{"formula": "FrH2Cl3", "space_group": "C2/c", "property": "effective masses", "method": {"name": "r²SCAN+rVV10 without spin–orbit coupling or phonons, as the bare bands' conductivity masses, averaged over each edge's carriers at 300 K", "program": "The DFT code and BoltzTraP2 26.3.1"}, "notes": ["A carrier's mass is the harmonic mean over directions.", "The distance to the next band is the least at one k-point, among the states within 0.1 eV of the edge.", "The remaining notes are on the crystal's structure and ground state.", "Nearly all the compounds of Fr from which the hull is built are copies of like elements' compounds, so a missing competing phase is likelier than usual.", "The gap of a halide in r²SCAN+rVV10 is typically 25 to 35% too narrow, by our tests."], "caution": "Some of these results are doubtful; see the notes after them.", "values": {"electron_mass_mₑ": 0.38, "electron_masses_by_direction_mₑ": {"at 10° from a": 0.36, "along b": 0.38, "at 10° from the normal to the ab plane": 0.42}, "electron_density_of_states_mass_mₑ": 0.38, "effective_density_of_conduction_states_at_300_K_per_cm3": 5.8e+18, "conduction_bottom_at": "Γ", "distance_to_the_next_conduction_band_eV": 0.85, "hole_mass_mₑ": 3.6, "hole_masses_by_direction_mₑ": {"normal to the ab plane": 2.0, "along a": 6.3, "along b": 6.4}, "hole_density_of_states_mass_mₑ": 3.7, "effective_density_of_valence_states_at_300_K_per_cm3": 1.8e+20, "valence_top_at": "Γ", "distance_to_the_next_valence_band_eV": 0.09}, "structure": {"cell": {"a": 11.575, "b": 8.16, "c": 7.394, "beta": 123.17}, "sites": [["Fr", "4e", 0, 0.2014, 0.25], ["H", "8f", 0.127, 0.3724, 0.7603], ["Cl", "4e", 0, 0.7709, 0.25], ["Cl", "8f", 0.2082, 0.4788, 0.731]], "relaxed_in": "r²SCAN+rVV10", "starting_structure": "a guess, made by putting other elements into another crystal's structure, with its cell estimated from like compounds, by learned potentials and a fit to DFT's volumes"}, "ground_state": {"method": "r²SCAN+rVV10", "program": "dft", "energy_above_hull_meV_per_atom": 0, "magnetic_order": "none"}, "notes_on_the_results": {"notes": ["The remaining notes are on the crystal's structure and ground state.", "The crystal's relaxation moved far from the starting structure."], "on_the_method": {"known_error": "We have no test on bands as narrow as its holes', whose masses depend strongly on the functional, and whose real carriers often hop as small polarons, while in our tests the electrons' masses of 12 semiconductors were 8% off HSE06's."}}, "run_times": {"this_property": ["r²SCAN+rVV10 single point with band energies, 6 runs (12 atoms, 36 k-points): from 10 s (bands at 42 k-points) to 23 s (bands at 320 k-points) on 16 vCPUs (AMD EPYC), summing to 1.7 min.", "BoltzTraP2, band interpolation and Boltzmann transport (12 atoms, 7 bands, 489 irreducible k-points): 22 s on 4 vCPUs (AMD EPYC).", "Together these used 29 vCPU-minutes."]}}